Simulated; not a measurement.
{"property": "segregation of a dopant, solute or vacancy to a planar fault", "host": "SiC", "host_structure": "zinc-blende", "fault": "extrinsic stacking fault on (1 1 1)", "guest": "interstitial He, neutral", "series": ["Interstitials at the extrinsic stacking fault on (1 1 1) in zinc-blende SiC"], "definition": "A segregation energy is that of the cell with the guest at a site, less that with it at the reference, 10.4 Å from the fault's middle. A negative one means that the fault binds the guest. The record is for this charge alone, which needn't be the stable one.", "method": "r²SCAN, with plane waves and PAW, in a fixed periodic cell of 240 sites, in which the faults lie 25 Å apart and the guest 10.7 Å from its images. The learned potential PET-MAD, which knows no charge, relaxed 37 starts, in the empty spheres and bonds near the fault and far from it. r²SCAN relaxed every atom from 9 starts, among them the potential's lowest forms, shaken and without symmetry. The plane waves faded out smoothly about a cutoff of 390 eV, with Gaussian smearing of 0.01 eV, and energies are taken to zero width. The k-mesh was 2×2×1, shifted off Γ. The DFT code's search for lower electronic states ran on each final structure, and included magnetic ones. HSE06 and PBEsol repeated the main sites as single points on r²SCAN's structures, at 390 and 390 eV. The structures were scaled by 1.000 for PBEsol, which brings the pure host to that functional's own volume. There is no spin–orbit coupling, and no vibration or temperature. Neighbours are listed out to 2.30 Å, or to 1.22 times the nearest one's distance if that is more.", "known_errors": "No segregation energy has been checked against a measurement. Wider or longer cells moved ten guests' energies by 0.003 eV (3%) on average, and at most by 0.019. A search with about three times the starts, and harder shakes, changed one of 32 cases drawn at random by over 0.01 eV: an interstitial H, by 0.08. None of those guests had a lone pair.", "segregation_energy_on_the_lowest_site_found_in_or_beside_the_fault_eV": {"r2SCAN": -0.569, "HSE06": -0.556, "PBEsol": -0.532}, "agreement": "The methods agree on the sign. They span 0.037, or 7% of their mean size.", "sites": [{"height_ang": -0.31, "segregation_energy_eV": {"r2SCAN": 0.028, "HSE06": 0.026, "PBEsol": 0.032}, "r2SCAN": {"neighbours_ang": "4 Si at 1.945, 6 C at 2.195", "bader_charge_e": -0.12, "gap_on_a_mesh_that_misses_the_band_edges_eV": 2.24}}, {"height_ang": 0.31, "segregation_energy_eV": {"r2SCAN": 0.53}, "r2SCAN": {"neighbours_ang": "4 C at 1.936, 6 Si at 2.211", "bader_charge_e": -0.11, "gap_on_a_mesh_that_misses_the_band_edges_eV": 2.24}}, {"height_ang": -2.63, "segregation_energy_eV": {"r2SCAN": -0.569, "HSE06": -0.556, "PBEsol": -0.532}, "r2SCAN": {"neighbours_ang": "3 Si at 2.012, 3 C at 2.098, 3 C at 2.313", "bader_charge_e": -0.1, "gap_on_a_mesh_that_misses_the_band_edges_eV": 2.24}}, {"height_ang": -9.76, "segregation_energy_eV": {"r2SCAN": 0.524}, "r2SCAN": {"neighbours_ang": "4 C at 1.937, 6 Si at 2.211", "bader_charge_e": -0.11, "gap_on_a_mesh_that_misses_the_band_edges_eV": 2.24}}, {"height_ang": -10.38, "role": "the reference", "stands_at_eV": 0.0, "r2SCAN": {"neighbours_ang": "4 Si at 1.945, 6 C at 2.196", "bader_charge_e": -0.12, "gap_on_a_mesh_that_misses_the_band_edges_eV": 2.23}}, {"height_ang": -12.27, "segregation_energy_eV": {"r2SCAN": 0.524}, "r2SCAN": {"neighbours_ang": "4 C at 1.937, 6 Si at 2.211", "bader_charge_e": -0.11, "gap_on_a_mesh_that_misses_the_band_edges_eV": 2.24}}], "relaxation_volume_at_the_reference_from_the_cell's_pressure_r2SCAN_ang3": 3.9, "clean_fault_r2SCAN": {"energy_mJ_per_m2": -1.5, "expansion_along_the_normal_ang": 0.015, "volume_for_each_site_ang3": 10.34}, "perfect_crystal_r2SCAN": {"space_group": "F-43m (216)", "unstrained_cell_to_which_the_indices_refer": {"a_ang": 4.356, "b_ang": 4.356, "c_ang": 4.356, "alpha": 90.0, "beta": 90.0, "gamma": 90.0}, "bulk_modulus_at_fixed_shape_and_sites_GPa": 227, "unstrained_gap_eV": 1.72}, "structures_r2SCAN": {"about": "The atoms are those nearest the guest, in Å from it, with z along the fault's normal.", "cell_ang": [[9.241, -5.336, 0.0], [0.0, 10.671, 0.0], [0.0, 0.0, 25.167]], "at_a_height_of_-2.63_ang": ["He 0.000 0.000 0.000", "Si 1.579 0.911 -0.852", "Si 0.000 -1.823 -0.851", "Si -1.578 0.911 -0.851", "C 1.566 0.904 1.065", "C 0.000 -1.808 1.065", "C -1.566 0.904 1.065", "C -1.546 -0.893 -1.471", "C 0.000 1.786 -1.471", "C 1.546 -0.893 -1.471", "Si -1.551 -0.895 1.690", "Si 0.000 1.791 1.690", "Si 1.551 -0.895 1.690"], "at_the_reference": ["He 0.000 0.000 0.000", "Si 0.000 0.000 1.943", "Si 1.587 0.916 -0.651", "Si 0.000 -1.832 -0.651", "Si -1.587 0.916 -0.651", "C 1.553 0.896 1.268", "C 0.000 -1.793 1.268", "C -1.553 0.897 1.268", "C -1.552 -0.896 -1.271", "C 0.000 1.792 -1.271", "C 1.552 -0.896 -1.271"]}, "run_times": ["r²SCAN relaxation of the perfect crystal, in the DFT code (2 atoms): 8 s on 8 vCPUs (AMD EPYC).", "r²SCAN relaxation of a fault, with single points of it and of the perfect crystal, in the DFT code (20 atoms): 52 s on 16 vCPUs (Intel Xeon 6975P-C).", "a search of a guest's sites and forms on the learned potential PET-MAD (240 atoms): 231 s on 16 vCPUs (Intel Xeon).", "r²SCAN runs of the wide cell without a guest, in the DFT code, 2 runs (240 atoms): 20 to 117 s each on 16 vCPUs (AMD EPYC 9755).", "r²SCAN relaxation and single point of a guest at one site, in the DFT code, 9 runs (241 atoms): 113 to 357 s each on 16 vCPUs (AMD EPYC, Intel Xeon).", "HSE06 single points on r²SCAN's structures, in the DFT code (241 atoms): 974 s on 32 vCPUs (AMD EPYC 9755).", "PBEsol search for the perfect crystal's volume, in the DFT code (2 atoms): 3 s on 8 vCPUs (AMD EPYC).", "PBEsol single points on r²SCAN's structures, in the DFT code, 3 runs (241 atoms): 63 to 106 s each on 16 vCPUs (AMD EPYC, Intel Xeon)."]}